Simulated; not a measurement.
{"subject": "a clean grain boundary", "material": "RuAl (CsCl type)", "boundary": "Σ9 (111)/(-1-15)[1-10] asymmetric tilt boundary", "method": "Plane-wave PAW DFT in our DFT code, at 0 K, without vibrations or spin–orbit coupling. The cell is a periodic bicrystal of 88 atoms, with two equivalent boundaries about 13 Å apart. r²SCAN relaxed its atoms (to 0.01 eV/Å, from a shaken start in place of the program's test for saddles) and its third vector, with the other two held at r²SCAN's bulk lattice. The boundary's energy is the bicrystal's excess over the perfect crystal, on the same k-points in the plane. The work of separation is the energy to part one boundary into two faces in the same repeat, so it has no plastic work and no larger reconstruction. The faces are as the cut leaves them, and may keep part of the boundary. r²SCAN relaxed the faces on a coarser mesh, and their energy is on the bicrystal's. The values in PBEsol and RPBE are single points on r²SCAN's structures, scaled evenly to each method's own bulk volume. The bicrystal's mesh has 72 k-points, a Gaussian smearing of 0.15 eV is extrapolated to none, and the smooth cutoff's middle is 450 eV in r²SCAN, 450 eV in PBEsol and 450 eV in RPBE. The search for lower electronic states was on for these energies.", "search": "Potentials only proposed the structures. 3,328 trials, many with annealing, varied the grains' slide and the boundary's number of atoms, in repeats of up to 2 coincidence cells, at the crystal's own composition. Most ran on the learned potential NEP89, and the learned potential PET-MAD ranked the best. The first two searches, which were independent, ended on the same energy. r²SCAN relaxed 6 candidates, and this is the lowest that ended soundly, or the simplest within 0.003 J/m² plus 0.7% of it. The cut is the weakest that the potential found among 78 flat and wavy ones, with the two weakest compared in r²SCAN.", "lab_check": "Our energies of conducting compounds' boundaries have no lab check, as we found no usable measurement.", "our_tests": "These are of samples from all our crystals. Of 62 boundaries searched again, about three times as long and from other seeds, 4 fell by 3 to 5% in energy and no other by over 1%. In 30, grains 1.7 times as thick changed the energy by 1.3% on average (at most 6.5%), and the excess volume by 0.03 Å (10% of its mean). Relaxing 13 again, with no symmetry and the program's own tolerances and test for saddles, left 12 within 0.5%, while one grain of the other transformed. On six, VASP's r²SCAN was within 3% of our DFT code's in the work of separation, and in the energy within 4%, or 0.003 J/m² for a twin of 0.02.", "doubts": ["Its work of separation is an upper bound, as a larger repeat or a further search may find a weaker cut."], "geometry": {"disorientation_deg": 38.9, "lower_grain's_directions": {"x": "[1-10]", "y": "[11-2]"}, "r²SCAN_lattice_constants_A": [2.983, 2.983, 2.983], "in_series": ["the misorientation of the (114) twin, on other planes through [1-10], at 35.3° (the plane's inclination to (114))"]}, "boundary_energy_J_m2": {"r²SCAN": 1.789, "PBEsol": 1.824, "RPBE": 1.614}, "work_of_separation_J_m2": {"r²SCAN": 3.76, "PBEsol": 4.03, "RPBE": 3.21}, "agreement": "The methods agree on the sign of the boundary's energy, and span 12% of r²SCAN's value. The methods agree on the sign of the work of separation, and span 22% of r²SCAN's value.", "r²SCAN_form": {"about": "A bond joins unlike atoms within 3.23 Å, so any between like atoms go uncounted. An atom is disturbed if its nearest shells, of twelve or more atoms, lie, as a root mean square, over a tenth of the shortest bond from their places in either grain. A hole's radius is the distance from its middle to the nearest nucleus. Counts are for one boundary.", "excess_volume_A3_per_A2": 0.25, "repeat_in_coincidence_cells": 1, "repeat's_area_A2": 46.2, "the_boundary's_plane_is": "no mirror or glide plane", "disturbed_atoms_per_nm2": 41.1, "net_bonds_missing_per_nm2": 10.8, "bonds_cut_in_separation_per_nm2": 32.4, "shortest_distances_A": {"bicrystal": {"Al–Al": 2.54, "Al–Ru": 2.29, "Ru–Ru": 2.58}, "bulk": {"Al–Al": 2.98, "Al–Ru": 2.58, "Ru–Ru": 2.98}}, "roomiest_hole's_radius_A": {"bicrystal": 2.04, "bulk": 1.67}}, "r²SCAN_sites": {"about": "The 12 most disturbed of the boundary's unlike sites, and then the bulk's.", "columns": ["element", "height_over_the_boundary_A", "in_each_repeat", "bonds", "shortest_bond_A", "mean_bond_A", "voronoi_volume_A3"], "rows": [["Al", -0.03, 1, 7, 2.38, 2.62, 13.0], ["Ru", 0.0, 1, 7, 2.5, 2.66, 14.6], ["Al", -0.6, 1, 8, 2.47, 2.71, 14.0], ["Al", -1.13, 1, 7, 2.29, 2.53, 13.1], ["Ru", -1.3, 1, 9, 2.61, 2.78, 15.8], ["Al", 1.32, 1, 7, 2.4, 2.53, 12.7], ["Ru", 0.14, 1, 8, 2.56, 2.67, 15.0], ["Al", -1.21, 1, 7, 2.42, 2.5, 12.5], ["Ru", 1.02, 1, 6, 2.29, 2.46, 13.2], ["Ru", 1.34, 1, 7, 2.51, 2.55, 13.6], ["Ru", 1.53, 1, 8, 2.48, 2.78, 16.0], ["Ru", -1.54, 1, 8, 2.47, 2.6, 13.9], ["Ru", "bulk", null, 8, 2.58, 2.58, 13.3], ["Al", "bulk", null, 8, 2.58, 2.58, 13.3]]}, "r²SCAN_other_forms": [{"repeat_in_coincidence_cells": 2, "boundary_energy_J_m2": 1.804, "excess_volume_A3_per_A2": 0.33}, {"repeat_in_coincidence_cells": 2, "boundary_energy_J_m2": 1.811, "excess_volume_A3_per_A2": 0.32}], "r²SCAN_structure": {"about": "The relaxed bicrystal, in Cartesian Å. One boundary lies at z = 12.88, and the other at about 1.", "cell": [[4.219, 0.0, 0.0], [2.109, 10.96, 0.0], [-2.109, -0.026, 25.76]], "atoms": ["Ru 2.11 1.45 0.63", "Ru 4.22 4.49 0.77", "Al 2.11 8.30 0.80", "Al 4.22 6.92 1.37", "Al 0.00 0.27 1.90", "Al 2.11 3.62 1.98", "Ru 4.22 9.71 2.07", "Ru 2.11 6.07 2.32", "Ru 4.22 2.53 2.62", "Al 2.11 8.55 3.42", "Al 2.11 1.23 3.42", "Al 4.22 4.92 3.46", "Ru 4.22 7.34 4.06", "Ru 2.11 10.94 4.25", "Ru 2.11 3.68 4.40", "Al 2.11 6.15 5.02", "Al 4.22 9.73 5.02", "Al 4.22 2.42 5.16", "Ru 2.11 8.53 5.92", "Ru 2.11 1.20 5.99", "Ru 4.22 4.88 6.01", "Al 4.22 7.34 6.69", "Al 0.00 0.00 6.83", "Al 2.11 3.62 6.96", "Ru 2.11 6.08 7.64", "Ru 4.22 9.76 7.66", "Ru 0.00 2.43 7.73", "Al 2.11 8.54 8.49", "Al 2.11 1.23 8.63", "Al 4.22 4.81 8.63", "Ru 4.22 7.28 9.25", "Ru 0.00 0.02 9.40", "Ru 2.11 3.62 9.59", "Al 2.11 6.04 10.19", "Al 0.00 2.41 10.23", "Al 4.22 9.73 10.23", "Ru 2.11 8.43 11.03", "Ru 4.22 4.89 11.34", "Ru 2.11 1.25 11.58", "Al 4.22 7.34 11.67", "Al 2.11 10.69 11.75", "Al 2.11 4.04 12.28", "Al 0.00 2.66 12.85", "Ru 2.11 6.47 12.88", "Ru 4.22 9.51 13.02", "Ru 0.00 0.53 13.90", "Al 4.22 7.15 14.20", "Ru 2.11 2.45 14.22", "Ru 0.00 4.68 14.41", "Al 2.11 9.04 14.51", "Al 2.11 0.11 15.19", "Ru 2.11 6.65 15.45", "Al 0.00 2.30 15.71", "Ru 4.22 8.71 16.03", "Al 2.11 4.22 16.08", "Ru 2.11 10.73 16.58", "Al 0.00 6.25 16.84", "Ru 2.11 1.85 17.11", "Al 2.11 8.30 17.45", "Ru 0.00 3.87 17.65", "Al 4.22 10.35 18.02", "Ru 2.11 5.84 18.24", "Al 0.00 1.41 18.55", "Ru 0.00 7.90 18.87", "Al 2.11 3.45 19.13", "Ru 2.11 9.92 19.43", "Al 0.00 5.47 19.71", "Ru 2.11 1.01 19.98", "Al 2.11 7.48 20.28", "Ru 0.00 3.04 20.54", "Al 4.22 9.52 20.86", "Ru 2.11 5.10 21.17", "Al 0.00 0.58 21.40", "Ru 0.00 7.07 21.76", "Al 2.11 2.64 21.96", "Ru 2.11 9.09 22.30", "Al 0.00 4.68 22.57", "Ru 2.11 0.21 22.83", "Al 2.11 6.71 23.33", "Ru 0.00 2.22 23.38", "Al 0.00 8.64 23.70", "Ru 2.11 4.29 23.96", "Al 2.11 10.82 24.22", "Al 2.11 1.90 24.90", "Ru 0.00 6.25 25.00", "Ru 2.11 8.48 25.19", "Al 0.00 3.78 25.21", "Ru 0.00 10.41 25.51"]}, "notes_on_the_results": {"doubts": ["In r²SCAN, PBEsol and RPBE the cleaved cell is spin-polarised."]}, "run_times": ["search for the boundary's low forms, on the learned potential NEP89 (in LAMMPS) and the learned potential PET-MAD, 6 runs: 963 to 1,330 s each on 16 vCPUs (AMD EPYC).", "r²SCAN relaxation of the bulk, in our DFT code (2 atoms): 21 s on 16 vCPUs (AMD EPYC).", "r²SCAN relaxation of one form of the boundary, with single points of it and of the perfect crystal, in our DFT code, 3 runs (176 to 208 atoms): 408 to 440 s each on 32 vCPUs (AMD EPYC).", "r²SCAN relaxation of one form of the boundary, with single points of it and of the perfect crystal, in our DFT code, 3 runs (88 to 102 atoms): 282 to 421 s each on 16 vCPUs (AMD EPYC).", "r²SCAN single points of the bicrystal and the perfect crystal, in our DFT code (88 atoms): 2,202 s on 16 vCPUs (Intel Xeon).", "search for the weakest cut, on the learned potential PET-MAD (88 atoms): 99 s on 16 vCPUs (AMD EPYC).", "r²SCAN relaxation and single point of the cleaved cell, in our DFT code, 2 runs (88 atoms): 2,402 to 2,950 s each on 32 vCPUs (AMD EPYC).", "PBEsol relaxation of the bulk, in our DFT code (2 atoms): 11 s on 16 vCPUs (AMD EPYC).", "PBEsol single points of the bicrystal and the perfect crystal, in our DFT code (88 atoms): 1,007 s on 16 vCPUs (AMD EPYC).", "PBEsol single point of the cleaved cell, in our DFT code (88 atoms): 262 s on 32 vCPUs (AMD EPYC).", "RPBE relaxation of the bulk, in our DFT code (2 atoms): 16 s on 16 vCPUs (AMD EPYC).", "RPBE single points of the bicrystal and the perfect crystal, in our DFT code (88 atoms): 956 s on 16 vCPUs (AMD EPYC).", "RPBE single point of the cleaved cell, in our DFT code (88 atoms): 236 s on 32 vCPUs (AMD EPYC).", "r²SCAN single points of the bicrystal and the perfect crystal, in our DFT code, 2 runs (176 to 200 atoms): 1,885 to 2,728 s each on 32 vCPUs (AMD EPYC)."]}